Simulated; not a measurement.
{"series": "Pairs of F on a site of O with a defect on a site of O in θ-Al2O3, at the charge 0", "what_changes": "the partner", "about": "These values are gathered from the members' own records, and the series may have further members that aren't given here. A pair of members is compared in the methods that have both. The methods disagree on it if two put it in opposite orders, each by more than any stated margin, and it's otherwise too close to tell if one is within that margin. Signs are counted likewise. A percentage is null where the mean size is within the margin. Agreement between methods doesn't show that they're right.", "quantities": [{"quantity": "the relaxation volume, in Å³", "methods_and_checks": ["Plane-wave PAW DFT, from supercells' stresses, with each method on its own lattice. Against measurements, and as a share of their mean size, HSE06 missed the volumes of 12 dopants in Si, Ge, GaAs and diamond by 20% on average, the pressure shifts of 16 levels in Si, Ge, GaAs and InP by 19%, and the traceless dipoles of 6 defects in Si and diamond by 26%, with every clear sign right. Most of those levels' shifts are largely the band's own. No other host was checked, and so no oxide or nitride."], "members": [{"member": "F on a site of O", "HSE06": 6.1, "DD-r²SCAN": 5.8, "r²SCAN": 6.1}, {"member": "N on a site of O", "HSE06": 4.3, "DD-r²SCAN": 4.2, "r²SCAN": 4.2}, {"member": "a vacancy of O", "HSE06": 1.2, "DD-r²SCAN": 1.0, "r²SCAN": 1.1}], "agreement": {"margin": 0.7, "all methods": {"on_each_member's_sign": {"agree": 3, "disagree": 0}, "on_each_pair's_order": {"agree": 3, "disagree": 0}}, "DD-r²SCAN against HSE06": {"on_each_member's_sign": {"agree": 3, "disagree": 0}, "on_each_pair's_order": {"agree": 3, "disagree": 0}, "mean_difference": -0.2, "mean_absolute_difference_as_percent_of_the_mean_size": 5.2, "mean_absolute_difference_in_changes_between_members_as_percent_of_their_mean_size": 4.1}, "r²SCAN against HSE06": {"on_each_member's_sign": {"agree": 3, "disagree": 0}, "on_each_pair's_order": {"agree": 3, "disagree": 0}, "mean_difference": -0.0667, "mean_absolute_difference_as_percent_of_the_mean_size": 1.7, "mean_absolute_difference_in_changes_between_members_as_percent_of_their_mean_size": 2.0}}}]}